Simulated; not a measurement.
{"formula": "Zr5Mn4Au", "space_group": "P4/mmm", "property": "magnetocrystalline anisotropy and orbital moments", "method": {"name": "r²SCAN with spin–orbit coupling, in the projected form, by second variation, summed by tetrahedra", "program": "dft", "known_error": "On 20 ferromagnetic metals in our tests, given their measured structures and orders, it had the measured easy direction for 16 and the anisotropy constant within a factor of two for 10, but another order can reverse its sign. r²SCAN has no unique form for spins that can tilt. On 60 random magnets with small cells, in the DFT code but with smearing, older PAW data and coarser k-meshes, the spin–orbit part in its multicollinear form, which we trust less, differed from the projected form's by a median of 21%, and had the other sign for 6. In the projected form, second variation came within 10% of self-consistent runs for 56 of the 58 of those that had both."}, "notes": ["With so heavy an element, second variation can be a third off a self-consistent result.", "The anisotropy is for 0 K, and includes the dipolar energy. We haven't tested the orbital moments against measurements.", "The remaining notes are on the crystal's structure and ground state.", "r²SCAN can give a metal moments that are too large, or that the real one lacks, and can choose the wrong order.", "r²SCAN's large moments on Mn made several metals' volumes over 5% too large in our tests."], "caution": "The crystal's structure or ground state is in some doubt; see the notes after the results.", "values": {"anisotropy_constant_MJ_per_m3": 0.48, "anisotropy_energy_meV_per_magnetic_atom": 0.14, "easy_axis": "c", "direction_is_clear_of_the_k_point_error": true, "orbital_moments_μB": {"spins along c": {"Zr2": -0.032, "Zr3": -0.022, "Mn1": -0.004, "Mn2": -0.005, "Au": 0.004}, "spins along a": {"Zr2": -0.017, "Zr3": -0.011, "Mn1": 0.001, "Mn2": -0.001, "Au": 0.01}}}, "structure": {"cell": {"a": 3.12, "c": 19.677}, "sites": [["Zr", "1a", 0, 0, 0], ["Zr", "2g", 0, 0, 0.2002], ["Zr", "2g", 0, 0, 0.3965], ["Mn", "2h", 0.5, 0.5, 0.0983], ["Mn", "2h", 0.5, 0.5, 0.2993], ["Au", "1d", 0.5, 0.5, 0.5]], "relaxed_in": "r²SCAN", "starting_structure": "a guess, made by putting other elements into a known structure and scaling its cell"}, "ground_state": {"method": "r²SCAN", "program": "dft", "energy_above_hull_meV_per_atom": 121, "magnetic_order": "antiferromagnetic", "kind_of_order_is_decided_in_this_method": false}, "notes_on_the_results": {"notes": ["In the calculated order, spins are parallel out to 3.12 Å, and opposed in all of the Mn1–Mn1 pairs at 3.87 Å and in none of the Mn1–Mn2 pairs at 3.95 Å. An element's sites are numbered as they come in the structure. The real crystal's pattern can be another.", "Spin–orbit coupling is added to the collinear state by second variation. In r²SCAN the spin moments within atomic spheres are Zr2 ±0.67, Zr3 ±0.52, Mn1 ±3.70, Mn2 ±3.72 μB. The magnetic atoms are taken to be those of Mn1 and Mn2.", "The easy axis is c. Spins at right angles to it, along a, cost 0.142 meV per magnetic atom more, so K = 0.48 MJ/m³, to within about 0.03 from the k-points and how they are summed.", "In meV per magnetic atom, the energy along a less that along c is made of +0.266 from spin–orbit coupling in second variation with smearing, +0.008 from removing the smearing and −0.133 from the dipolar fields between the atoms (without a sample's shape). Half the change in each element's spin–orbit energy is Zr +0.251, Mn +0.000, Au +0.015. That splits what two elements cause together equally between them, and would add up to the first part if second order were exact.", "Orbital moments are means over a site's atoms, projected on orthogonalised (Löwdin) atomic orbitals, in second variation, and positive where parallel to the atom's spin.", "The dipolar part is summed over the spin density of the run without spin–orbit coupling. It leaves out each atom's field on itself, taking an atom to be all the points that lie nearest to it. With touching spheres as the atoms, it would be −0.132 meV per magnetic atom, in place of −0.133.", "In its projected form, r²SCAN sees the spin density only along the direction that is being tested, so a tilt of the spins away from that direction has no exchange field.", "The finest k-mesh has 3,888 points. The directions' energies are summed on it by tetrahedra, which have no smearing but converge more slowly with the k-mesh. The density, the spin and orbital moments and the elements' shares have a Gaussian smearing of 0.1 eV. The PAW data and the cutoff, of 528 eV, are the defaults of the DFT code.", "The remaining notes are on the crystal's structure and ground state.", "The crystal's relaxation moved far from the starting structure.", "The magnetic order is undecided, since the lowest states are too close to rank with confidence."]}, "run_times": {"this_property": ["r²SCAN single point (20 atoms, 144 k-points, spin-polarised): 58 s on 8 vCPUs (Intel Xeon).", "NumPy and SciPy, dipolar sum over the spin density: 12 s on 8 vCPUs (Intel Xeon).", "r²SCAN single point with force-theorem magnetic anisotropy, continued from the converged state, 3 runs (20 atoms, 144 k-points, spin-polarised): from 2.0 min to 11 min (3,888-point k-mesh for the non-self-consistent bands) on 8 vCPUs (Intel Xeon), summing to 19 min.", "Together these used 2.7 vCPU-hours."]}}